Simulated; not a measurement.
{"formula": "Sr2Ni6B", "space_group": "Fm-3m", "property": "plasma frequency and Fermi velocity", "method": {"name": "r²SCAN", "program": "The DFT code and BoltzTraP2 26.3.1", "known_error": "In our tests on 28 metals, its plasma frequencies missed the measured ones by 13% in the median and were mostly too high, most of all in the magnets Fe and FeSn, at 1.7 and 2.6 times the measured."}, "notes": ["BoltzTraP2 interpolated the bands from 364 irreducible k-points. The sums over the Fermi surface are at 300 K, without spin–orbit coupling. The plasma frequency is Drude's, unscreened. All electrons are taken to have one mean free path λ, which isn't calculated. Correlations that make electrons heavier are left out."], "structure": {"cell": {"a": 7.937}, "sites": [["Sr", "8c", 0.25, 0.25, 0.25], ["Ni", "24e", 0.2597, 0, 0], ["B", "4a", 0, 0, 0]], "relaxed_in": "r²SCAN", "starting_structure": "a guess, made by putting other elements into a known structure and scaling its cell"}, "values": {"plasma_frequency_eV": 3.41, "rms_fermi_velocity_1e5_m_per_s": 4.57, "resistivity_times_mean_free_path_1e-16_ohm_m2": 22.2}, "ground_state": {"method": "r²SCAN", "program": "dft", "energy_above_hull_meV_per_atom": 297, "magnetic_order": "none"}, "notes_on_the_results": {"notes": ["On their own k-mesh, these sums have 0.30 states per eV and atom at the Fermi level."]}, "run_times": {"this_property": ["r²SCAN single point with band energies, 3 runs (9 atoms, 7×7×7 k-mesh): from 9 s (bands at 35 k-points) to 17 s (bands at 165 k-points) on 4 vCPUs (AMD EPYC), summing to 35 s.", "r²SCAN single point with band energies, 4 runs (9 atoms, 7×7×7 k-mesh): from 9 s (bands at 364 k-points) to 15 s (bands at 320 k-points) on 16 vCPUs (AMD EPYC), summing to 52 s.", "BoltzTraP2, band interpolation and Boltzmann transport, 4 runs (9 atoms, 9 bands): from 6 s (72 irreducible k-points) to 8 s (364 irreducible k-points) on 4 vCPUs (AMD EPYC), summing to 28 s.", "Together these used 18 vCPU-minutes."]}}